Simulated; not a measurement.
{"property": "energy of slip along a plane", "host": "GaAs", "host_structure": "zinc-blende", "slip": "slip by 1/2[1 -1 0] on (1 1 1), in the shuffle set", "series": ["The slip by 1/2[1 -1 0] on (1 1 1), in the shuffle set in zinc-blende crystals", "Slip in zinc-blende GaAs"], "definition": "It's the generalised stacking-fault energy: the excess over the perfect crystal, for each unit of area, as the crystal above a plane slips on that below. Its highest value is the unstable fault energy, and isn't a dislocation's Peierls barrier. On the straight path the atoms and the cell relax only along the normal. Its second half mirrors its first. On the free path they also relax sideways, at right angles to the vector. No atom relaxes along the vector, and the plane keeps its smallest cell, so a lower route may exist.", "method": "r²SCAN, with plane waves and PAW, in a leaning periodic cell of 14 atoms with no vacuum, and one slip plane in its 23 Å. The learned potential PET-MAD mapped 165 shifts, up to 1.4 Å to either side of the straight path. Its lowest route gave the free path's starts. The plane waves faded out smoothly about a cutoff of 390 eV, with Gaussian smearing of 0.05 eV, and energies are taken to zero width. It was relaxed on 7×7×1 k-points, and its energy is on 12×12×1. The DFT code's search for lower electronic states ran on each final structure, and included magnetic ones. HSE06, PBEsol and LDA repeated the highest points as single points on r²SCAN's structures, at 300, 300 and 300 eV. The structures were scaled by 0.999 for PBEsol and 0.989 for LDA, which brings the pure host to that functional's own volume. HSE06 took the coarser mesh, and its energies add r²SCAN's change from that to the finer one. There is no spin–orbit coupling, and no vibration or temperature. Neighbours are listed out to 2.99 Å, or to 1.22 times the nearest one's distance if that is more.", "known_errors": "The energy of slip hasn't been checked against measurements. Cells half as long again moved six curves' tops by 0.3% on average. A search on a wider grid, with about four times the points, found no lower unbroken path for any of 20 curves drawn at random.", "doubts": ["Some of these results are doubtful; see the notes after them."], "geometry_r2SCAN": {"vector_in_the_printed_cells_ang": [2.004, -3.471, 0.0], "its_length_ang": 4.008, "gap_between_the_atomic_planes_ang": 2.454}, "straight_path": {"highest_energy_mJ_per_m2": {"r2SCAN": 1350, "HSE06": 1347, "PBEsol": 1150, "LDA": 1202}, "agreement": "The methods agree on the sign. They span 200, or 16% of their mean size.", "its_share_of_the_vector": 0.5, "steepest_slope_r2SCAN_GPa": 11.29, "curve_r2SCAN": {"share_of_the_vector": [0.071, 0.143, 0.214, 0.286, 0.357, 0.429, 0.5], "energy_mJ_per_m2": [39.7, 160, 360, 634, 952, 1234, 1350], "restoring_stress_GPa": [2.78, 5.61, 8.35, 10.62, 11.15, 7.69, 0.0], "expansion_along_the_normal_ang": [0.0, 0.0, 0.0, 0.01, 0.03, 0.06, 0.08], "gap_on_the_mesh_eV": [1.34, 1.22, 1.08, 0.9, 0.64, 0.32, 0.24], "shortest_distance_across_the_plane_ang": ["Ga–As 2.46", "Ga–As 2.49", "Ga–As 2.53", "Ga–As 2.60", "Ga–As 2.71", "Ga–As 2.88", "Ga–As 3.06"]}, "at_the_highest_point_r2SCAN": {"on_the_coarser_mesh_mJ_per_m2": 1379, "nearest_inequivalent_atoms": [{"element": "Ga", "height_ang": -4.52, "neighbours_ang": "3 As at 2.454, 1 As at 2.475", "bader_charge_e": 0.74}, {"element": "As", "height_ang": -2.04, "neighbours_ang": "4 Ga at 2.477", "bader_charge_e": -0.69}, {"element": "Ga", "height_ang": -1.16, "neighbours_ang": "3 As at 2.477", "bader_charge_e": 0.77}, {"element": "As", "height_ang": 1.16, "neighbours_ang": "3 Ga at 2.491", "bader_charge_e": -0.8}, {"element": "Ga", "height_ang": 2.08, "neighbours_ang": "1 As at 2.465, 3 As at 2.491", "bader_charge_e": 0.74}, {"element": "As", "height_ang": 4.55, "neighbours_ang": "3 Ga at 2.452, 1 Ga at 2.465", "bader_charge_e": -0.75}], "cell_ang": [[4.008, 0.0, 0.0], [2.004, 3.471, 0.0], [-1.002, -0.578, 22.987]], "atoms_ang": ["As 0.000 0.000 1.188", "Ga 2.004 1.157 2.002", "As 2.004 1.157 4.464", "Ga 4.008 2.314 5.282", "As 4.008 2.314 7.757", "Ga 0.000 0.000 8.641", "As 3.006 1.735 10.959", "Ga 5.010 2.892 11.882", "As 5.010 2.892 14.347", "Ga 1.002 0.578 15.158", "As 1.002 0.578 17.622", "Ga 3.006 1.735 18.437", "As 3.006 1.735 20.898", "Ga 5.010 2.892 21.713"]}}, "free_path": {"highest_energy_mJ_per_m2": {"r2SCAN": 1251, "HSE06": 1251, "PBEsol": 1052, "LDA": 1098}, "agreement": "The methods agree on the sign. They span 199, or 17% of their mean size.", "its_share_of_the_vector": 0.5, "curve_r2SCAN": {"share_of_the_vector": [0.071, 0.143, 0.214, 0.286, 0.357, 0.429, 0.5, 0.571, 0.643, 0.714, 0.786, 0.857, 0.929], "energy_mJ_per_m2": [39.7, 159, 354, 615, 909, 1155, 1251, 1155, 909, 615, 354, 159, 39.7], "restoring_stress_GPa": [2.78, 5.52, 8.09, 10.01, 10.04, 6.47, 0.0, -6.47, -10.04, -10.01, -8.09, -5.52, -2.78], "expansion_along_the_normal_ang": [0.0, 0.0, -0.01, -0.01, -0.01, -0.01, -0.01, -0.01, -0.01, -0.01, -0.01, 0.0, 0.0], "move_to_the_side_ang": [0.0, -0.05, -0.11, -0.21, -0.33, -0.48, -0.53, -0.48, -0.33, -0.21, -0.11, -0.05, 0.0], "gap_on_the_mesh_eV": [1.34, 1.22, 1.08, 0.9, 0.57, 0.28, 0.24, 0.28, 0.57, 0.9, 1.08, 1.22, 1.34], "shortest_distance_across_the_plane_ang": ["Ga–As 2.46", "Ga–As 2.48", "Ga–As 2.52", "Ga–As 2.59", "Ga–As 2.69", "Ga–As 2.84", "Ga–As 3.02", "Ga–As 2.84", "Ga–As 2.69", "Ga–As 2.59", "Ga–As 2.52", "Ga–As 2.48", "Ga–As 2.46"]}, "at_the_highest_point_r2SCAN": {"on_the_coarser_mesh_mJ_per_m2": 1280, "nearest_inequivalent_atoms": [{"element": "Ga", "height_ang": -4.46, "neighbours_ang": "2 As at 2.453, 1 As at 2.460, 1 As at 2.471", "bader_charge_e": 0.74}, {"element": "As", "height_ang": -2.0, "neighbours_ang": "1 Ga at 2.431, 1 Ga at 2.471, 2 Ga at 2.498", "bader_charge_e": -0.69}, {"element": "Ga", "height_ang": -1.12, "neighbours_ang": "1 As at 2.431, 2 As at 2.498", "bader_charge_e": 0.77}, {"element": "As", "height_ang": 1.12, "neighbours_ang": "1 Ga at 2.456, 2 Ga at 2.517", "bader_charge_e": -0.81}, {"element": "Ga", "height_ang": 2.06, "neighbours_ang": "2 As at 2.458, 2 As at 2.517", "bader_charge_e": 0.74}, {"element": "As", "height_ang": 4.52, "neighbours_ang": "3 Ga at 2.452, 1 Ga at 2.460", "bader_charge_e": -0.75}], "cell_ang": [[4.008, 0.0, 0.0], [2.004, 3.471, 0.0], [-1.464, -0.845, 22.898]], "atoms_ang": ["As 0.150 0.087 1.236", "Ga 2.154 1.244 2.051", "As 2.173 1.255 4.511", "Ga 4.181 2.414 5.332", "As 4.000 2.310 7.794", "Ga -0.049 -0.028 8.672", "As 2.675 1.544 10.913", "Ga 4.641 2.679 11.850", "As 4.699 2.713 14.310", "Ga 0.690 0.398 15.122", "As 0.692 0.400 17.584", "Ga 2.696 1.556 18.399", "As 2.696 1.557 20.859", "Ga 4.700 2.714 21.674"]}}, "perfect_crystal_r2SCAN": {"space_group": "F-43m (216)", "unstrained_cell_to_which_the_indices_refer": {"a_ang": 5.668, "b_ang": 5.668, "c_ang": 5.668, "alpha": 90.0, "beta": 90.0, "gamma": 90.0}, "bulk_modulus_at_fixed_shape_and_sites_GPa": 72, "unstrained_gap_eV": 0.96, "atoms": [{"element": "As", "neighbours_ang": "4 Ga at 2.454", "bader_charge_e": -0.77}, {"element": "Ga", "neighbours_ang": "4 As at 2.454", "bader_charge_e": 0.77}]}, "notes_on_the_results": {"doubts": ["In HSE06 the DFT code warned of gap_may_close. That is a numerical caution on a cell with little or no gap, and not a finding."]}, "run_times": ["r²SCAN relaxation of the perfect crystal, in the DFT code (2 atoms): 9 s on 8 vCPUs (AMD EPYC).", "a search of paths of slip on the learned potential PET-MAD (8 atoms): 28 s on 16 vCPUs (AMD EPYC).", "r²SCAN single points of the perfect crystal, in the DFT code (14 atoms): 35 s on 8 vCPUs (AMD EPYC).", "r²SCAN relaxations and single points along a slip, in the DFT code, 3 runs (14 atoms): 39 to 532 s each on 16 vCPUs (AMD EPYC).", "HSE06 single points on r²SCAN's structures, in the DFT code (14 atoms): 115 s on 16 vCPUs (AMD EPYC).", "PBEsol search for the perfect crystal's volume, in the DFT code (2 atoms): 3 s on 8 vCPUs (AMD EPYC).", "PBEsol single points on r²SCAN's structures, in the DFT code (14 atoms): 43 s on 16 vCPUs (AMD EPYC).", "LDA search for the perfect crystal's volume, in the DFT code (2 atoms): 4 s on 8 vCPUs (AMD EPYC).", "LDA single points on r²SCAN's structures, in the DFT code (14 atoms): 35 s on 16 vCPUs (AMD EPYC)."]}